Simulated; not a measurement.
{"material": "R-3 BaSnF₆(11-20) on R3m Sb₂TeSe₂(0001)", "family": "junctions of semiconductors and insulators", "design": {"substrate": "Sb2TeSe2", "film": "BaSnF6", "fit": 1}, "method": "One abrupt interface between two stoichiometric slabs in vacuum, at 0 K, with the film strained to the substrate. Indices are on the axes of each space group's standard setting. Each crystal was relaxed beforehand in r²SCAN+rVV10 in VASP. The learned potential PET-MAD ranked its faces and endings, and with D3 chose the arrangement, and but for magnetic metals and some other magnets set the film's thinning and inner displacements and each slab's far face, which DFT holds as they are. r²SCAN+rVV10 in our DFT code (PAW, 480 eV, dipole correction) relaxed up to 6 Å on each side of the interface, and the same atoms of each slab alone, for up to three pairs of endings. The values are those of the pair with the highest work of separation less the cost of its two cuts, which is the potential's less what the bare slabs gain in DFT. Band edges are those of the unstrained bulk crystals in HSE06, plus any spin–orbit shift, lined up by the atoms' potentials in each slab's middle, and followed to the interface along any field there. The spin–orbit shifts of Sb₂TeSe₂ are HSE06's own, on that build. They're how far the whole zone's edges move, against the mean potential, when the coupling is turned on. The spin–orbit shifts of BaSnF₆ are from r²SCAN in VASP. A bare slab's levels follow its field only until a band edge reaches the Fermi level, but the dipole follows it all the way, as the joined cell's levels do.", "check_against_measurements": {"summary": "The valence offsets were compared with published measurements on 103 pairs, whatever face was measured, and the conduction offsets on 40, many of them derived from measured gaps. They were 0.91 and 0.93 eV off (root mean square). Half of the valence offsets were within 0.38 eV, but 19 missed by over 1 eV, and the worst by 3.9 eV. Sorted afterwards, those with a face that is said to be made neutral by a partly filled plane, or with a warning of a field, did no better than predicting no change, and those with a gap of over 6 eV were about 1.2 eV off. The work and the dipole are unchecked. About a fifth of the library was added after this comparison: most of its magnets, ordered alloys and semimetals, every crystal of over 24 atoms, and those with Pr, Nd or a noble gas.", "properties": {"valence offset": {"bar": "missed, with a mean error in a change of 0.92 eV, against a bar of 0.35 and 1.76 for predicting no change", "least_change_taken_as_resolved": "0.95 eV"}, "conduction offset": {"bar": "missed, with a mean error in a change of 0.70 eV, against a bar of 0.35 and 1.42 for predicting no change", "least_change_taken_as_resolved": "0.95 eV"}}}, "known_limit": "Our DFT code often warns that a k-mesh, which is shifted off Γ, lacks the crystal's symmetry. For 107 bulk crystals with that warning, the HSE06 gaps were within 0.1 eV of VASP's. Its effect on the slabs is untested.", "warnings": ["Nothing tests how far the two crystals would react in time, or whether this interface could be grown. Other faces, endings or oxygen contents can give very different values."], "caution": "Some of these results are doubtful; see the notes after them.", "substrate": {"formula": "Sb2TeSe2", "space_group": "R3m", "lattice_lengths_A": [4.113, 4.113, 29.757], "face": "(0001)", "cells_in_the_ending": 1, "outer_planes_before_relaxing": "Te, Sb at 1.8 Å", "on_the_relaxed_bare_face": "each element's outermost atom lies at a depth of 0.0 Å for Te, 1.8 Å for Sb and 3.6 Å for Se", "hse06_gap_eV": 0.33, "r2scan_rvv10_gap_without_spin_orbit_coupling_eV": 0.57, "spin_orbit_coupling_included": true, "bare_ionisation_energy_eV": null, "bare_electron_affinity_eV": null}, "film": {"formula": "BaSnF6", "space_group": "R-3", "lattice_lengths_A": [7.32, 7.32, 7.318], "face": "(11-20)", "cells_in_the_ending": 1, "outer_planes_before_relaxing": "F, F at 0.4 Å, F at 1.1 Å, BaSn at 1.5 Å", "on_the_relaxed_bare_face": "each element's outermost atom lies at a depth of 0.0 Å for F, 1.4 Å for Sn and 1.6 Å for Ba", "note": "The lattice lengths are the unstrained crystal's, and the bare levels the strained film's.", "hse06_gap_eV": 7.75, "r2scan_rvv10_gap_without_spin_orbit_coupling_eV": 6.27, "spin_orbit_coupling_included": true, "bare_ionisation_energy_eV": 11.23, "bare_electron_affinity_eV": 3.49}, "fit": "3 cells of BaSnF₆(11-20) on 6 of Sb₂TeSe₂(0001), with [0001] along [10-10], in 87.9 Å² and 210 atoms; the film is strained by −2.6% and −2.7% in the plane and +1.7% along its normal", "values": {"valence_offset_eV": -6.11, "conduction_offset_eV": 1.3, "work_of_separation_J_per_m2": 0.21, "shortest_distance_across_A": 3.07, "interface_dipole_eV": 0.18, "alignment": "straddling (type I), with the lower conduction edge in Sb₂TeSe₂ and the higher valence edge in Sb₂TeSe₂"}, "standard_errors": {"valence_offset_eV": 0.12, "conduction_offset_eV": 0.12, "interface_dipole_eV": 0.12}, "definitions": {"valence_offset_eV": "The film's valence edge less the substrate's.", "conduction_offset_eV": "The film's conduction edge less the substrate's.", "work_of_separation_J_per_m2": "The energy to part the interface into two relaxed slabs, with the film still strained.", "shortest_distance_across_A": "The shortest distance between an atom of the substrate and one of the film.", "interface_dipole_eV": "How far joining raises the film's levels against the substrate's, from where a common vacuum level puts them.", "standard_errors": "Rough allowances for tied endings, a field in a slab, charge in r²SCAN's bands or a semimetal's gap on the k-mesh. They aren't statistical, and leave out the method's own error."}, "search": ["the learned potential PET-MAD, with D3's dispersion, relaxed 32 placings, and has a work of separation of 0.33 J/m² for this one", "Sb₂TeSe₂ ends, before relaxing and in one cell of its face, in Te, Sb at 1.8 Å", "BaSnF₆ ends, before relaxing and in one cell of its face, in F, F at 0.4 Å, F at 1.1 Å, BaSn at 1.5 Å"], "other_endings": [], "bonding": "shortest distance across 3.07 Å (F–Te, the film's atom first); contacts within 1.17 times their covalent radii and 0.7 Å of both atoms' shortest: none", "structure": {"cell_A": [[0.0, 7.125, 0.0], [-12.34, 0.0, 0.0], [0.0, 0.0, 60.48]], "symbols": "Se Sb Se Sb Te Se Sb Se Sb Te Se Sb Se Sb Te Se Sb Se Sb Te Se Sb Se Sb Te Se Sb Se Sb Te Se Sb Se Sb Te Se Sb Se Sb Te Se Sb Se Sb Te Se Sb Se Sb Te Se Sb Se Sb Te Se Sb Se Sb Te Se Sb Se Sb Te Se Sb Se Sb Te Se Sb Se Sb Te Se Sb Se Sb Te Se Sb Se Sb Te Se Sb Se Sb Te F F F Ba Sn F F F F F F Ba Sn F F F F F F Ba Sn F F F F F F Ba Sn F F F F F F Ba Sn F F F F F F Ba Sn F F F F F F Ba Sn F F F F F F Ba Sn F F F F F F Ba Sn F F F F F F Ba Sn F F F F F F Ba Sn F F F F F F Ba Sn F F F F F F Ba Sn F F F F F F Ba Sn F F F F F F Ba Sn F F F", "substrate_atoms": 90, "positions_from_the_learned_potential_A": [[-8.22, 2.37, 6.51], [-6.17, 3.56, 8.01], [-6.16, 1.19, 9.84], [-8.23, 2.37, 11.69], [-8.23, 0.0, 13.46], [-6.17, 1.19, 16.44], [-8.23, 2.37, 17.95], [-8.23, 0.0, 19.76], [-6.17, 1.19, 21.61], [-8.23, 2.37, 23.37], [-8.23, 0.0, 26.36], [-6.17, 1.19, 27.87], [-8.22, 2.37, 29.65], [-4.12, 7.12, 31.54], [-6.2, 1.23, 33.25], [-10.28, 5.94, 6.51], [-8.22, 7.12, 8.01], [-8.22, 4.75, 9.84], [-10.28, 5.94, 11.69], [-10.28, 3.56, 13.46], [-8.23, 4.75, 16.44], [-10.28, 5.94, 17.95], [-10.28, 3.56, 19.76], [-8.23, 4.75, 21.61], [-10.28, 5.94, 23.37], [-10.28, 3.56, 26.36], [-8.23, 4.75, 27.87], [-10.29, 5.94, 29.67], [-6.17, 3.57, 31.52], [-8.23, 4.76, 33.29], [-4.11, 2.37, 6.51], [-2.05, 3.56, 8.01], [-2.05, 1.19, 9.84], [-4.11, 2.37, 11.69], [-4.11, 0.0, 13.46], [-2.06, 1.19, 16.44], [-4.11, 2.37, 17.95], [-4.11, 0.0, 19.76], [-2.06, 1.19, 21.61], [-4.11, 2.37, 23.37], [-4.11, 0.0, 26.36], [-2.06, 1.19, 27.87], [-4.11, 2.39, 29.67], [-12.34, 7.12, 31.55], [-2.08, 1.18, 33.29], [-6.17, 5.94, 6.51], [-4.11, 7.12, 8.01], [-4.11, 4.75, 9.84], [-6.17, 5.94, 11.69], [-6.17, 3.56, 13.46], [-4.11, 4.75, 16.44], [-6.17, 5.94, 17.95], [-6.17, 3.56, 19.76], [-4.11, 4.75, 21.61], [-6.17, 5.94, 23.37], [-6.17, 3.56, 26.36], [-4.11, 4.75, 27.87], [-6.17, 5.95, 29.64], [-2.07, 3.57, 31.55], [-4.12, 4.76, 33.28], [-12.34, 2.37, 6.51], [-10.28, 3.56, 8.01], [-10.28, 1.19, 9.84], [-12.34, 2.37, 11.69], [-12.34, 0.0, 13.46], [-10.28, 1.19, 16.44], [-0.0, 2.37, 17.95], [-12.34, 0.0, 19.76], [-10.28, 1.19, 21.61], [-12.34, 2.37, 23.37], [-12.34, 0.0, 26.36], [-10.28, 1.19, 27.87], [-12.34, 2.37, 29.67], [-8.25, 0.01, 31.53], [-10.3, 1.17, 33.28], [-2.05, 5.94, 6.51], [-12.34, 7.12, 8.01], [-12.33, 4.75, 9.84], [-2.06, 5.94, 11.69], [-2.06, 3.56, 13.46], [-12.34, 4.75, 16.44], [-2.06, 5.94, 17.95], [-2.06, 3.56, 19.76], [-12.34, 4.75, 21.61], [-2.06, 5.94, 23.37], [-2.06, 3.56, 26.36], [-0.0, 4.75, 27.87], [-2.07, 5.93, 29.67], [-10.3, 3.56, 31.56], [-12.32, 4.74, 33.3], [-1.14, 2.11, 53.97], [-2.41, 4.78, 53.6], [-12.2, 4.71, 53.03], [-1.41, 7.04, 52.35], [-1.36, 3.48, 52.59], [-2.9, 2.33, 52.04], [-0.28, 2.31, 51.41], [-1.68, 4.66, 51.0], [-11.32, 4.69, 50.24], [-4.56, 2.34, 49.77], [-1.96, 2.35, 49.19], [-3.41, 4.69, 48.78], [-11.65, 5.88, 48.7], [-0.77, 4.64, 48.26], [-10.55, 4.66, 47.63], [-3.76, 2.34, 47.19], [-1.03, 2.3, 46.52], [-2.47, 4.73, 46.08], [-12.25, 4.75, 45.44], [-1.37, 7.07, 44.99], [-1.37, 3.51, 44.99], [-2.83, 2.27, 44.54], [-0.27, 2.28, 43.9], [-1.7, 4.71, 43.46], [-11.32, 4.68, 42.8], [-4.52, 2.35, 42.36], [-1.97, 2.38, 41.72], [-3.42, 4.7, 41.3], [-11.65, 5.88, 41.29], [-0.77, 4.68, 40.76], [-10.53, 4.68, 40.19], [-3.73, 2.32, 39.74], [-1.02, 2.35, 38.9], [-2.46, 4.7, 38.54], [-12.19, 4.71, 37.78], [-1.32, 7.1, 37.7], [-1.4, 3.53, 37.35], [-2.89, 2.28, 36.91], [-0.37, 2.29, 36.23], [-1.73, 4.9, 35.96], [-5.25, 4.49, 53.97], [-6.52, 0.03, 53.6], [-3.97, 7.08, 53.03], [-5.53, 2.29, 52.35], [-5.48, 5.86, 52.59], [-7.01, 4.7, 52.04], [-4.39, 4.69, 51.41], [-5.79, 7.04, 51.0], [-3.09, 7.06, 50.24], [-8.67, 4.71, 49.77], [-6.07, 4.72, 49.19], [-7.53, 7.07, 48.78], [-3.42, 1.13, 48.7], [-4.89, 7.02, 48.26], [-2.33, 7.03, 47.63], [-7.87, 4.71, 47.19], [-5.15, 4.68, 46.52], [-6.58, 7.1, 46.08], [-4.02, 0.0, 45.44], [-5.48, 2.32, 44.99], [-5.48, 5.88, 44.99], [-6.94, 4.64, 44.54], [-4.38, 4.66, 43.9], [-5.82, 7.09, 43.46], [-3.09, 7.05, 42.8], [-8.64, 4.73, 42.36], [-6.08, 4.75, 41.72], [-7.54, 7.08, 41.31], [-3.42, 1.13, 41.29], [-4.89, 7.05, 40.76], [-2.28, 7.06, 40.21], [-7.86, 4.71, 39.75], [-5.16, 4.67, 39.01], [-6.58, 7.05, 38.55], [-3.95, 7.03, 37.92], [-5.43, 2.28, 37.72], [-5.48, 5.84, 37.45], [-7.0, 4.68, 36.94], [-4.46, 4.52, 36.41], [-5.69, 0.02, 35.99], [-9.36, 6.86, 53.97], [-10.64, 2.4, 53.6], [-8.09, 2.33, 53.03], [-9.64, 4.67, 52.35], [-9.59, 1.11, 52.59], [-11.12, 7.08, 52.04], [-8.5, 7.06, 51.41], [-9.91, 2.29, 51.0], [-7.2, 2.31, 50.24], [-0.45, 7.09, 49.77], [-10.18, 7.1, 49.19], [-11.64, 2.32, 48.78], [-7.54, 3.51, 48.7], [-9.0, 2.27, 48.26], [-6.44, 2.28, 47.63], [-11.99, 7.09, 47.19], [-9.26, 7.05, 46.52], [-10.69, 2.35, 46.08], [-8.14, 2.38, 45.44], [-9.59, 4.7, 44.99], [-9.59, 1.13, 44.99], [-11.06, 7.02, 44.54], [-8.5, 7.03, 43.9], [-9.93, 2.34, 43.46], [-7.2, 2.3, 42.8], [-0.41, 7.1, 42.36], [-10.19, 0.0, 41.72], [-11.65, 2.33, 41.29], [-7.54, 3.51, 41.29], [-9.0, 2.31, 40.77], [-6.41, 2.29, 40.21], [-11.96, 7.08, 39.74], [-9.27, 7.11, 38.93], [-10.69, 2.36, 38.53], [-8.06, 2.33, 37.88], [-9.55, 4.74, 37.7], [-9.6, 1.19, 37.38], [-11.12, 7.12, 36.89], [-8.58, 7.06, 36.27], [-9.83, 2.59, 35.99]], "relaxed_positions_A": [[-8.22, 2.37, 6.51], [-6.17, 3.56, 8.01], [-6.16, 1.19, 9.84], [-8.23, 2.37, 11.69], [-8.23, 0.0, 13.46], [-6.17, 1.19, 16.44], [-8.23, 2.37, 17.95], [-8.23, 0.0, 19.76], [-6.17, 1.19, 21.61], [-8.23, 2.37, 23.37], [-8.23, 0.0, 26.36], [-6.17, 1.19, 27.87], [-8.22, 2.36, 29.7], [-4.11, 7.12, 31.55], [-6.19, 1.22, 33.28], [-10.28, 5.94, 6.51], [-8.22, 7.12, 8.01], [-8.22, 4.75, 9.84], [-10.28, 5.94, 11.69], [-10.28, 3.56, 13.46], [-8.23, 4.75, 16.44], [-10.28, 5.94, 17.95], [-10.28, 3.56, 19.76], [-8.23, 4.75, 21.61], [-10.28, 5.94, 23.37], [-10.28, 3.56, 26.36], [-8.23, 4.75, 27.87], [-10.29, 5.94, 29.72], [-6.16, 3.57, 31.53], [-8.22, 4.75, 33.33], [-4.11, 2.37, 6.51], [-2.05, 3.56, 8.01], [-2.05, 1.19, 9.84], [-4.11, 2.37, 11.69], [-4.11, 0.0, 13.46], [-2.06, 1.19, 16.44], [-4.11, 2.37, 17.95], [-4.11, 0.0, 19.76], [-2.06, 1.19, 21.61], [-4.11, 2.37, 23.37], [-4.11, 0.0, 26.36], [-2.06, 1.19, 27.87], [-4.11, 2.38, 29.72], [-12.34, 7.11, 31.54], [-2.06, 1.16, 33.34], [-6.17, 5.94, 6.51], [-4.11, 7.12, 8.01], [-4.11, 4.75, 9.84], [-6.17, 5.94, 11.69], [-6.17, 3.56, 13.46], [-4.11, 4.75, 16.44], [-6.17, 5.94, 17.95], [-6.17, 3.56, 19.76], [-4.11, 4.75, 21.61], [-6.17, 5.94, 23.37], [-6.17, 3.56, 26.36], [-4.11, 4.75, 27.87], [-6.16, 5.95, 29.68], [-2.06, 3.56, 31.55], [-4.12, 4.74, 33.3], [-12.34, 2.37, 6.51], [-10.28, 3.56, 8.01], [-10.28, 1.19, 9.84], [-12.34, 2.37, 11.69], [-12.34, 0.0, 13.46], [-10.28, 1.19, 16.44], [0.0, 2.37, 17.95], [-12.34, 0.0, 19.76], [-10.28, 1.19, 21.61], [-12.34, 2.37, 23.37], [-12.34, 0.0, 26.36], [-10.28, 1.19, 27.87], [-12.34, 2.37, 29.71], [-8.25, 0.0, 31.52], [-10.3, 1.15, 33.29], [-2.05, 5.94, 6.51], [-12.34, 7.12, 8.01], [-12.33, 4.75, 9.84], [-2.06, 5.94, 11.69], [-2.06, 3.56, 13.46], [-12.34, 4.75, 16.44], [-2.06, 5.94, 17.95], [-2.06, 3.56, 19.76], [-12.34, 4.75, 21.61], [-2.06, 5.94, 23.37], [-2.06, 3.56, 26.36], [0.0, 4.75, 27.87], [-2.07, 5.92, 29.72], [-10.28, 3.56, 31.56], [-12.31, 4.73, 33.32], [-1.14, 2.11, 53.93], [-2.41, 4.78, 53.56], [-12.21, 4.71, 52.99], [-1.42, 7.04, 52.31], [-1.37, 3.48, 52.55], [-2.9, 2.33, 52.01], [-0.28, 2.31, 51.38], [-1.68, 4.66, 50.97], [-11.32, 4.69, 50.2], [-4.56, 2.34, 49.73], [-1.96, 2.35, 49.16], [-3.42, 4.69, 48.74], [-11.65, 5.88, 48.66], [-0.78, 4.64, 48.22], [-10.56, 4.66, 47.59], [-3.76, 2.34, 47.15], [-1.04, 2.3, 46.49], [-2.47, 4.73, 46.04], [-12.25, 4.75, 45.41], [-1.37, 7.07, 44.96], [-1.37, 3.51, 44.96], [-2.83, 2.27, 44.5], [-0.27, 2.28, 43.87], [-1.71, 4.71, 43.43], [-11.32, 4.68, 42.76], [-4.53, 2.35, 42.32], [-1.97, 2.38, 41.69], [-3.43, 4.7, 41.21], [-11.65, 5.89, 41.25], [-0.78, 4.67, 40.77], [-10.53, 4.68, 40.17], [-3.76, 2.32, 39.71], [-1.04, 2.35, 38.97], [-2.46, 4.7, 38.6], [-12.2, 4.71, 37.87], [-1.33, 7.1, 37.59], [-1.4, 3.54, 37.41], [-2.87, 2.27, 36.98], [-0.32, 2.28, 36.37], [-1.72, 4.89, 36.04], [-5.25, 4.49, 53.93], [-6.53, 0.03, 53.56], [-3.98, 7.08, 52.99], [-5.53, 2.29, 52.31], [-5.48, 5.86, 52.55], [-7.01, 4.7, 52.01], [-4.39, 4.69, 51.38], [-5.8, 7.04, 50.97], [-3.09, 7.06, 50.2], [-8.68, 4.71, 49.73], [-6.07, 4.72, 49.16], [-7.53, 7.07, 48.74], [-3.43, 1.13, 48.66], [-4.89, 7.02, 48.22], [-2.33, 7.03, 47.59], [-7.88, 4.71, 47.15], [-5.15, 4.68, 46.49], [-6.58, 7.1, 46.04], [-4.03, 0.0, 45.41], [-5.48, 2.32, 44.96], [-5.48, 5.88, 44.96], [-6.95, 4.64, 44.5], [-4.39, 4.66, 43.87], [-5.82, 7.09, 43.43], [-3.09, 7.05, 42.76], [-8.64, 4.73, 42.32], [-6.08, 4.75, 41.69], [-7.55, 7.08, 41.21], [-3.42, 1.13, 41.25], [-4.89, 7.04, 40.77], [-2.28, 7.06, 40.19], [-7.89, 4.71, 39.72], [-5.18, 4.66, 39.06], [-6.58, 7.04, 38.6], [-3.95, 7.02, 38.0], [-5.45, 2.28, 37.61], [-5.47, 5.84, 37.49], [-6.97, 4.65, 36.99], [-4.4, 4.52, 36.52], [-5.67, 0.02, 36.06], [-9.37, 6.86, 53.93], [-10.64, 2.4, 53.56], [-8.09, 2.33, 52.99], [-9.64, 4.67, 52.31], [-9.59, 1.11, 52.55], [-11.13, 7.08, 52.01], [-8.51, 7.06, 51.38], [-9.91, 2.29, 50.97], [-7.21, 2.31, 50.2], [-0.45, 7.09, 49.73], [-10.19, 7.1, 49.16], [-11.64, 2.32, 48.74], [-7.54, 3.51, 48.66], [-9.0, 2.27, 48.22], [-6.44, 2.28, 47.59], [-11.99, 7.09, 47.15], [-9.26, 7.05, 46.49], [-10.7, 2.35, 46.04], [-8.14, 2.38, 45.41], [-9.6, 4.7, 44.96], [-9.6, 1.13, 44.96], [-11.06, 7.02, 44.5], [-8.5, 7.03, 43.87], [-9.93, 2.34, 43.43], [-7.21, 2.3, 42.76], [-0.41, 7.1, 42.32], [-10.2, 0.0, 41.69], [-11.66, 2.33, 41.19], [-7.54, 3.51, 41.25], [-9.01, 2.3, 40.77], [-6.41, 2.29, 40.19], [-11.99, 7.08, 39.71], [-9.29, 7.11, 38.98], [-10.7, 2.36, 38.58], [-8.07, 2.33, 37.96], [-9.55, 4.76, 37.59], [-9.6, 1.19, 37.42], [-11.09, 7.1, 36.95], [-8.52, 7.06, 36.4], [-9.82, 2.58, 36.06]], "largest_force_eV_per_A": 0.074}, "notes_on_the_results": {"warnings": ["The slab of Sb₂TeSe₂ carries a field, by which its levels are put 0.77 eV lower at the interface than in its middle. The values are less sure for that.", "In the slab of Sb₂TeSe₂, the elements' potentials have shifted from the bulk's by amounts that differ by 0.32 eV, and their mean places its edges.", "Spin–orbit coupling may close or invert Sb₂TeSe₂'s gap, so its edges may be out by a few tenths of an eV.", "In the slab of BaSnF₆, the elements' potentials have shifted from the bulk's by amounts that differ by 0.33 eV, and their mean places its edges.", "The comparison with measurements had no search of the whole zone, and took every spin–orbit shift from r²SCAN, so it doesn't test how the edges of Sb₂TeSe₂ are found here."], "why_null": "Values of bare_ionisation_energy_eV and bare_electron_affinity_eV that aren't known to be sound are left out."}, "run_times": ["structure search with the learned potential PET-MAD and D3 (210 atoms): 440 s on 16 vCPUs (AMD EPYC).", "r²SCAN+rVV10 potentials and edges of a bulk crystal in our DFT code, 2 runs (5 to 8 atoms): 6 s each on 16 vCPUs (AMD EPYC).", "HSE06 band edges of a bulk crystal in our DFT code, 2 runs (5 to 8 atoms): 8 to 21 s each on 16 vCPUs (AMD EPYC, Intel Xeon).", "r²SCAN+rVV10 relaxation of a slab in our DFT code, 3 runs (90 to 210 atoms): 119 to 1,310 s each on 16 vCPUs (AMD EPYC).", "r²SCAN+rVV10 single point of a slab in our DFT code, 3 runs (90 to 210 atoms): 101 to 488 s each on 16 vCPUs (AMD EPYC).", "HSE06 band edges of Sb₂TeSe₂, at listed points and over the zone, in our DFT code (5 atoms): 22 s on 16 vCPUs (Intel Xeon).", "HSE06 band edges of Sb₂TeSe₂ over the zone, without and with spin–orbit coupling, each started from r²SCAN, in our DFT code (5 atoms): 251 s on 16 vCPUs (Intel Xeon).", "HSE06 band edges of BaSnF₆, at listed points and over the zone, in our DFT code (8 atoms): 15 s on 16 vCPUs (AMD EPYC)."]}